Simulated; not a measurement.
{"material": "P-1 HfZrO₄(101) [baddeleyite (-101)] on Pmc2₁ AlInN₂(110) [wurtzite (10-10)]", "family": "junctions of semiconductors and insulators", "design": {"substrate": "AlInN2", "film": "HfZrO4", "fit": 1}, "method": "One abrupt interface between two stoichiometric slabs in vacuum, at 0 K, with the film strained to the substrate. Indices are on the axes of each space group's standard setting. Each crystal was relaxed beforehand in r²SCAN+rVV10 in VASP. The learned potential PET-MAD ranked its faces and endings, and with D3 chose the arrangement, and but for magnetic metals and some other magnets set the film's thinning and inner displacements and each slab's far face, which DFT holds as they are. r²SCAN+rVV10 in our DFT code (PAW, 480 eV, dipole correction) relaxed up to 6 Å on each side of the interface, and the same atoms of each slab alone, for up to three pairs of endings. The values are those of the pair with the highest work of separation less the cost of its two cuts, which is the potential's less what the bare slabs gain in DFT. Band edges are those of the unstrained bulk crystals in HSE06, plus any spin–orbit shift from r²SCAN in VASP, lined up by the atoms' potentials in each slab's middle, and followed to the interface along any field there.", "check_against_measurements": {"summary": "The valence offsets were compared with published measurements on 103 pairs, whatever face was measured, and the conduction offsets on 40, many of them derived from measured gaps. They were 0.91 and 0.93 eV off (root mean square). Half of the valence offsets were within 0.38 eV, but 19 missed by over 1 eV, and the worst by 3.9 eV. Sorted afterwards, those with a face that is said to be made neutral by a partly filled plane, or with a warning of a field, did no better than predicting no change, and those with a gap of over 6 eV were about 1.2 eV off. The work and the dipole are unchecked. About a fifth of the library was added after this comparison: most of its magnets, ordered alloys and semimetals, every crystal of over 24 atoms, and those with Pr, Nd or a noble gas.", "properties": {"valence offset": {"bar": "missed, with a mean error in a change of 0.92 eV, against a bar of 0.35 and 1.76 for predicting no change", "least_change_taken_as_resolved": "0.95 eV"}, "conduction offset": {"bar": "missed, with a mean error in a change of 0.70 eV, against a bar of 0.35 and 1.42 for predicting no change", "least_change_taken_as_resolved": "0.95 eV"}}}, "warnings": ["AlInN₂ is a small ordered cell, which stands for a crystal whose mixed atoms are usually disordered. Its gap and band edges may differ from a random one's by a few tenths of an eV.", "HfZrO₄ is a small ordered cell, which stands for a crystal whose mixed atoms are usually disordered. Its gap and band edges may differ from a random one's by a few tenths of an eV.", "Nothing tests whether the two crystals would react, or whether this interface could be grown. Other faces, endings or oxygen contents can give very different values."], "caution": "Some of these results are doubtful; see the notes after them.", "substrate": {"formula": "AlInN2", "space_group": "Pmc2_1", "lattice_lengths_A": [3.288, 5.762, 5.368], "face": "(110)", "cells_in_the_ending": 1, "outer_planes_before_relaxing": "AlInN₂, AlInN₂ at 1.0 Å, AlInN₂ at 2.9 Å", "hse06_gap_eV": 2.51, "r2scan_rvv10_gap_without_spin_orbit_coupling_eV": 1.75, "spin_orbit_coupling_included": true, "bare_ionisation_energy_eV": 6.1, "bare_electron_affinity_eV": 3.59}, "film": {"formula": "HfZrO4", "space_group": "P-1", "lattice_lengths_A": [5.118, 5.194, 5.295], "face": "(101)", "cells_in_the_ending": 1, "outer_planes_before_relaxing": "O, HfO at 0.7 Å, HfO at 1.1 Å, O₂ at 1.9 Å", "note": "The lattice lengths are the unstrained crystal's, and the bare levels the strained film's.", "hse06_gap_eV": 5.37, "r2scan_rvv10_gap_without_spin_orbit_coupling_eV": 4.29, "spin_orbit_coupling_included": true, "bare_ionisation_energy_eV": 7.31, "bare_electron_affinity_eV": 1.94}, "fit": "1 cell of HfZrO₄(101) on 1 of AlInN₂(110), with [010] along [001], in 35.6 Å² and 116 atoms; the film is strained by +3.4% and −1.5% in the plane and −1.5% along its normal", "values": {"valence_offset_eV": -1.29, "conduction_offset_eV": 1.56, "work_of_separation_J_per_m2": 2.18, "shortest_distance_across_A": 1.84, "interface_dipole_eV": -0.08, "alignment": "straddling (type I), with the lower conduction edge in AlInN₂ and the higher valence edge in AlInN₂"}, "standard_errors": {}, "definitions": {"valence_offset_eV": "The film's valence edge less the substrate's.", "conduction_offset_eV": "The film's conduction edge less the substrate's.", "work_of_separation_J_per_m2": "The energy to part the interface into two relaxed slabs, with the film still strained.", "shortest_distance_across_A": "The shortest distance between an atom of the substrate and one of the film.", "interface_dipole_eV": "How far joining raises the film's levels against the substrate's, from where a common vacuum level puts them."}, "search": ["the learned potential PET-MAD, with D3's dispersion, relaxed 64 placings of 2 pairs of endings, and has a work of separation of 2.14 J/m² for this one", "AlInN₂ ends, before relaxing and in one cell of its face, in AlInN₂, AlInN₂ at 1.0 Å, AlInN₂ at 2.9 Å", "HfZrO₄ ends, before relaxing and in one cell of its face, in O, HfO at 0.7 Å, HfO at 1.1 Å, O₂ at 1.9 Å", "AlInN₂'s indices are on its ordered cell's axes, and its (110) is the (10-10) face of its parent wurtzite", "HfZrO₄'s indices are on its ordered cell's axes, and its (101) is the (-101) face of its parent baddeleyite"], "other_endings": ["in the same DFT with HfZrO₄ ending in O, ZrO at 0.7 Å, ZrO at 1.1 Å, O₂ at 1.9 Å, which ranks 0.11 J/m² behind: valence offset −1.07 eV, conduction offset +1.78 eV, dipole +0.36 eV and work of separation 2.07 J/m² (its joined cell's furthest atom, of O, moved 0.48 Å)"], "bonding": "shortest distance across 1.84 Å (O–Al, the film's atom first); contacts within 1.17 times their covalent radii and 0.7 Å of both atoms' shortest: O–Al 2.8 per nm² at 1.84 Å, Hf–N 5.6 per nm² at 2.13–2.20 Å", "structure": {"cell_A": [[5.368, 0.0, 0.0], [0.0, 6.634, 0.0], [0.0, 0.0, 51.84]], "symbols": "N In Al N N Al In N N In Al N N Al In N N In Al N N Al In N N In Al N N Al In N N In Al N N Al In N N In Al N N Al In N N In Al N N Al In N O Zr O O Zr O O Hf O O Hf O O Zr O O Zr O O Hf O O Hf O O Zr O O Zr O O Hf O O Hf O O Zr O O Zr O O Hf O O Hf O O Zr O O Zr O O Hf O O Hf O", "substrate_atoms": 56, "positions_from_the_learned_potential_A": [[4.82, 4.43, 6.64], [2.78, 4.37, 6.66], [2.8, 0.99, 6.93], [4.52, 0.83, 6.62], [1.85, 6.12, 7.36], [5.33, 6.02, 7.43], [5.32, 2.57, 7.42], [2.12, 2.56, 7.6], [4.87, 6.08, 9.36], [2.69, 5.98, 9.42], [2.7, 2.61, 9.47], [4.57, 2.47, 9.48], [1.89, 1.12, 10.26], [5.37, 1.01, 10.34], [5.35, 4.24, 10.36], [2.16, 4.17, 10.43], [4.87, 1.07, 12.19], [2.69, 1.0, 12.23], [2.7, 4.24, 12.28], [4.57, 4.1, 12.35], [1.89, 2.76, 13.12], [0.01, 2.63, 13.19], [0.0, 5.87, 13.24], [2.19, 5.8, 13.28], [4.87, 2.69, 15.05], [2.69, 2.63, 15.09], [2.7, 5.87, 15.13], [4.57, 5.73, 15.21], [1.89, 4.39, 15.97], [0.01, 4.26, 16.05], [0.0, 0.86, 16.09], [2.19, 0.8, 16.13], [4.87, 4.32, 17.9], [2.69, 4.26, 17.94], [2.7, 0.86, 17.99], [4.57, 0.73, 18.06], [1.89, 6.02, 18.83], [0.01, 5.89, 18.9], [0.0, 2.49, 18.95], [2.19, 2.43, 18.99], [4.86, 5.92, 20.74], [2.67, 5.89, 20.82], [2.69, 2.5, 20.83], [4.56, 2.35, 20.91], [1.89, 1.04, 21.68], [0.02, 0.85, 21.71], [5.34, 4.11, 21.81], [2.15, 4.05, 21.85], [4.86, 0.85, 23.51], [2.67, 1.11, 23.68], [2.61, 4.16, 23.72], [4.49, 3.95, 23.8], [1.67, 2.79, 24.72], [5.17, 2.37, 24.61], [0.07, 5.69, 24.6], [2.22, 5.84, 24.52], [5.36, 5.5, 45.22], [0.07, 0.62, 44.21], [1.13, 2.54, 44.35], [4.0, 2.19, 44.12], [5.18, 4.01, 43.89], [4.61, 6.12, 42.84], [1.88, 0.34, 43.31], [2.43, 2.34, 42.69], [1.34, 4.28, 42.46], [3.84, 3.86, 42.19], [2.8, 5.78, 41.92], [3.28, 1.12, 41.25], [0.65, 2.12, 41.38], [0.13, 4.04, 40.58], [1.19, 5.99, 40.46], [3.96, 5.52, 40.15], [5.01, 0.85, 40.11], [4.43, 2.79, 39.37], [1.76, 3.85, 39.31], [2.36, 5.79, 38.64], [1.31, 1.1, 38.51], [3.86, 0.62, 38.24], [2.81, 2.57, 38.1], [3.41, 4.52, 37.44], [0.74, 5.58, 37.37], [0.14, 0.88, 36.67], [1.21, 2.83, 36.55], [3.97, 2.35, 36.29], [5.04, 4.3, 36.16], [4.44, 6.24, 35.46], [1.77, 0.66, 35.4], [2.37, 2.61, 34.73], [1.33, 4.55, 34.6], [3.87, 4.08, 34.33], [2.83, 6.02, 34.19], [3.43, 1.33, 33.53], [0.75, 2.39, 33.46], [0.16, 4.33, 32.76], [1.22, 6.28, 32.64], [3.98, 5.8, 32.38], [5.05, 1.11, 32.25], [4.46, 3.06, 31.55], [1.78, 4.12, 31.49], [2.39, 6.06, 30.82], [1.33, 1.37, 30.67], [3.89, 0.89, 30.41], [2.84, 2.84, 30.26], [3.46, 4.78, 29.64], [0.84, 5.86, 29.47], [0.15, 1.15, 28.84], [1.28, 3.03, 28.68], [4.01, 2.61, 28.48], [5.09, 4.53, 28.32], [4.41, 6.48, 27.72], [1.6, 0.99, 27.24], [2.47, 2.87, 26.77], [1.27, 4.75, 26.83], [3.87, 4.37, 26.57], [2.74, 6.13, 26.55], [3.97, 1.74, 25.83]], "relaxed_positions_A": [[4.82, 4.43, 6.64], [2.78, 4.37, 6.66], [2.8, 0.99, 6.93], [4.52, 0.83, 6.62], [1.85, 6.12, 7.36], [5.33, 6.02, 7.43], [5.32, 2.57, 7.42], [2.12, 2.56, 7.6], [4.87, 6.08, 9.36], [2.69, 5.98, 9.42], [2.7, 2.61, 9.47], [4.57, 2.47, 9.48], [1.89, 1.12, 10.26], [5.37, 1.01, 10.34], [5.35, 4.24, 10.36], [2.16, 4.17, 10.43], [4.87, 1.07, 12.19], [2.69, 1.0, 12.23], [2.7, 4.24, 12.28], [4.57, 4.1, 12.35], [1.89, 2.76, 13.12], [0.01, 2.63, 13.19], [0.0, 5.87, 13.24], [2.19, 5.8, 13.28], [4.87, 2.69, 15.05], [2.69, 2.63, 15.09], [2.7, 5.87, 15.13], [4.57, 5.73, 15.21], [1.89, 4.39, 15.97], [0.01, 4.26, 16.05], [0.0, 0.86, 16.09], [2.19, 0.8, 16.13], [4.87, 4.32, 17.9], [2.69, 4.26, 17.94], [2.7, 0.86, 17.99], [4.57, 0.73, 18.06], [1.89, 6.02, 18.83], [0.01, 5.89, 18.9], [0.0, 2.49, 18.95], [2.19, 2.43, 18.99], [4.86, 5.91, 20.74], [2.68, 5.89, 20.83], [2.68, 2.5, 20.83], [4.56, 2.34, 20.92], [1.89, 1.04, 21.68], [0.02, 0.84, 21.72], [5.34, 4.1, 21.82], [2.15, 4.05, 21.85], [4.87, 0.82, 23.53], [2.66, 1.11, 23.69], [2.61, 4.17, 23.72], [4.49, 3.94, 23.8], [1.67, 2.8, 24.73], [5.17, 2.36, 24.61], [0.06, 5.65, 24.66], [2.22, 5.85, 24.52], [5.36, 5.53, 45.21], [0.07, 0.66, 44.21], [1.13, 2.58, 44.35], [3.99, 2.22, 44.11], [5.17, 4.05, 43.88], [4.61, 6.15, 42.84], [1.88, 0.37, 43.3], [2.42, 2.37, 42.68], [1.33, 4.32, 42.45], [3.84, 3.9, 42.18], [2.79, 5.81, 41.92], [3.27, 1.16, 41.24], [0.64, 2.15, 41.38], [0.13, 4.07, 40.57], [1.19, 6.03, 40.45], [3.96, 5.56, 40.14], [5.0, 0.89, 40.11], [4.42, 2.82, 39.37], [1.75, 3.88, 39.3], [2.35, 5.83, 38.64], [1.31, 1.14, 38.5], [3.85, 0.66, 38.23], [2.81, 2.6, 38.1], [3.41, 4.55, 37.43], [0.74, 5.61, 37.36], [0.14, 0.92, 36.67], [1.21, 2.86, 36.55], [3.97, 2.39, 36.28], [5.03, 4.33, 36.16], [4.44, 6.27, 35.46], [1.76, 0.7, 35.39], [2.37, 2.65, 34.73], [1.32, 4.59, 34.6], [3.87, 4.11, 34.32], [2.82, 6.06, 34.19], [3.42, 1.37, 33.52], [0.75, 2.43, 33.46], [0.15, 4.37, 32.76], [1.22, 6.31, 32.64], [3.98, 5.84, 32.37], [5.05, 1.15, 32.25], [4.45, 3.09, 31.55], [1.78, 4.15, 31.48], [2.39, 6.09, 30.82], [1.33, 1.4, 30.67], [3.89, 0.92, 30.41], [2.83, 2.88, 30.27], [3.44, 4.82, 29.62], [0.83, 5.89, 29.48], [0.14, 1.19, 28.84], [1.27, 3.06, 28.68], [4.0, 2.65, 28.47], [5.08, 4.57, 28.32], [4.41, 6.52, 27.72], [1.59, 1.03, 27.25], [2.47, 2.9, 26.78], [1.27, 4.79, 26.83], [3.87, 4.42, 26.55], [2.74, 6.17, 26.56], [3.95, 1.74, 25.84]], "largest_force_eV_per_A": 0.06}, "notes_on_the_results": {"known_limit": "An outer plane is only partly filled on HfZrO₄(101) (which keeps O of a plane of O₂). Such a face's bare levels may be far from a real surface's, and so may the line-up where the crystals hardly bond. The comparison with measurements didn't count these among its partly filled polar planes. Under HfZrO₄(101), the ordered cell's planes have unlike shares of its two mixed elements, where a random alloy's are alike. So the bare levels and the values there belong to that ordering and ending, and needn't be the alloy's."}, "run_times": ["structure search with the learned potential PET-MAD and D3 (116 atoms): 435 s on 16 vCPUs (AMD EPYC).", "r²SCAN+rVV10 potentials and edges of a bulk crystal in our DFT code, 2 runs (8 to 12 atoms): 5 to 6 s each on 16 vCPUs (AMD EPYC).", "HSE06 band edges of a bulk crystal in our DFT code, 2 runs (8 to 12 atoms): 9 s each on 16 vCPUs (AMD EPYC).", "r²SCAN+rVV10 relaxation of a slab in our DFT code, 5 runs (56 to 116 atoms): 73 to 441 s each on 16 vCPUs (AMD EPYC, Intel Xeon).", "r²SCAN+rVV10 single point of a slab in our DFT code, 5 runs (56 to 116 atoms): 40 to 92 s each on 16 vCPUs (AMD EPYC, Intel Xeon)."]}